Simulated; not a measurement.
{"material": "P6₃mc ZnO(10-10) on 6H SiC(0001)B", "family": "junctions of semiconductors and insulators", "design": {"substrate": "SiC 6H", "film": "ZnO", "fit": 1}, "method": "One abrupt interface between two stoichiometric slabs in vacuum, at 0 K, with the film strained to the substrate. Indices are on the axes of each space group's standard setting. Each crystal was relaxed beforehand in r²SCAN+rVV10 in VASP. The learned potential PET-MAD ranked its faces and endings, and with D3 chose the arrangement, and but for magnetic metals and some other magnets set the film's thinning and inner displacements and each slab's far face, which DFT holds as they are. r²SCAN+rVV10 in our DFT code (PAW, 480 eV, dipole correction) relaxed up to 6 Å on each side of the interface, and the same atoms of each slab alone, for up to three pairs of endings. The values are those of the pair with the highest work of separation less the cost of its two cuts, which is the potential's less what the bare slabs gain in DFT. Band edges are those of the unstrained bulk crystals in HSE06, plus any spin–orbit shift from r²SCAN in VASP, lined up by the atoms' potentials in each slab's middle, and followed to the interface along any field there.", "check_against_measurements": {"summary": "The valence offsets were compared with published measurements on 103 pairs, whatever face was measured, and the conduction offsets on 40, many of them derived from measured gaps. They were 0.91 and 0.93 eV off (root mean square). Half of the valence offsets were within 0.38 eV, but 19 missed by over 1 eV, and the worst by 3.9 eV. Sorted afterwards, those with a face that is said to be made neutral by a partly filled plane, or with a warning of a field, did no better than predicting no change, and those with a gap of over 6 eV were about 1.2 eV off. The work and the dipole are unchecked. About a fifth of the library was added after this comparison: most of its magnets, ordered alloys and semimetals, every crystal of over 24 atoms, and those with Pr, Nd or a noble gas.", "properties": {"valence offset": {"bar": "missed, with a mean error in a change of 0.92 eV, against a bar of 0.35 and 1.76 for predicting no change", "least_change_taken_as_resolved": "0.95 eV"}, "conduction offset": {"bar": "missed, with a mean error in a change of 0.70 eV, against a bar of 0.35 and 1.42 for predicting no change", "least_change_taken_as_resolved": "0.95 eV"}}}, "warnings": ["Nothing tests how far the two crystals would react in time, or whether this interface could be grown. Other faces, endings or oxygen contents can give very different values."], "caution": "Some of these results are doubtful; see the notes after them.", "substrate": {"formula": "SiC", "space_group": "P6_3mc (6H)", "lattice_lengths_A": [3.074, 3.074, 15.086], "face": "(0001)B", "cells_in_the_ending": 4, "outer_planes_before_relaxing": "Si, C₄ at 1.9 Å, Si₄ at 2.5 Å", "on_the_relaxed_bare_face": "each element's outermost atom lies at a depth of 0.0 Å for Si and 0.9 Å for C", "hse06_gap_eV": 2.91, "r2scan_rvv10_gap_without_spin_orbit_coupling_eV": 2.36, "spin_orbit_coupling_included": false, "bare_ionisation_energy_eV": 5.86, "bare_electron_affinity_eV": 2.94}, "film": {"formula": "ZnO", "space_group": "P6_3mc", "lattice_lengths_A": [3.232, 3.232, 5.202], "face": "(10-10)", "cells_in_the_ending": 1, "outer_planes_before_relaxing": "ZnO, ZnO at 0.9 Å, ZnO at 2.8 Å", "on_the_relaxed_bare_face": "each element's outermost atom lies at a depth of 0.0 Å for O and 0.4 Å for Zn", "note": "The lattice lengths are the unstrained crystal's, and the bare levels the strained film's.", "hse06_gap_eV": 2.52, "r2scan_rvv10_gap_without_spin_orbit_coupling_eV": 1.19, "spin_orbit_coupling_included": true, "bare_ionisation_energy_eV": 7.24, "bare_electron_affinity_eV": 4.72}, "fit": "2 cells of ZnO(10-10) on 4 of SiC(0001)B, with [1-213] along [11-20], in 32.7 Å² and 136 atoms; the film is strained by +2.4% and −4.9% in the plane and +1.7% along its normal", "values": {"valence_offset_eV": -2.17, "conduction_offset_eV": -2.57, "work_of_separation_J_per_m2": 3.6, "shortest_distance_across_A": 1.66, "interface_dipole_eV": -0.79, "alignment": "staggered (type II), with the lower conduction edge in ZnO and the higher valence edge in SiC"}, "standard_errors": {"work_of_separation_J_per_m2": 0.01, "valence_offset_eV": 0.2, "conduction_offset_eV": 0.2, "interface_dipole_eV": 0.2}, "definitions": {"valence_offset_eV": "The film's valence edge less the substrate's.", "conduction_offset_eV": "The film's conduction edge less the substrate's.", "work_of_separation_J_per_m2": "The energy to part the interface into two relaxed slabs, with the film still strained.", "shortest_distance_across_A": "The shortest distance between an atom of the substrate and one of the film.", "interface_dipole_eV": "How far joining raises the film's levels against the substrate's, from where a common vacuum level puts them.", "standard_errors": "Rough allowances for tied endings, a field in a slab, charge in r²SCAN's bands or a semimetal's gap on the k-mesh. They aren't statistical, and leave out the method's own error."}, "search": ["the learned potential PET-MAD, with D3's dispersion, relaxed 48 placings of 3 pairs of endings, and has a work of separation of 3.69 J/m² for this one", "SiC(0001)B is made neutral by a partly filled outer plane, and ends, before relaxing and in 4 cells of its face, in Si, C₄ at 1.9 Å, Si₄ at 2.5 Å", "ZnO ends, before relaxing and in one cell of its face, in ZnO, ZnO at 0.9 Å, ZnO at 2.8 Å"], "other_endings": ["in the same DFT with SiC ending in another arrangement of the same planes, which ranks 0.04 J/m² behind: valence offset −2.25 eV, conduction offset −2.64 eV, dipole −0.78 eV and work of separation 3.59 J/m², with a bare ionisation energy of 5.78 eV for SiC and O–Si nearest across (its joined cell's furthest atom, of Zn, moved 2.00 Å; less sure, for a field in a slab, charge in r²SCAN's own bands, states deep in a bare slab's gap, a rearranged joined cell and a rearranged bare slab)", "another pair of endings ties with the first, in this ranking or in the potential's alone, so its values could have come first"], "bonding": "shortest distance across 1.66 Å (O–Si, the film's atom first); contacts within 1.17 times their covalent radii and 0.7 Å of both atoms' shortest: O–Si 9.2 per nm² at 1.66–1.69 Å, Zn–C 9.2 per nm² at 1.93–1.99 Å", "structure": {"cell_A": [[6.149, 0.0, 0.0], [-3.074, 5.325, 0.0], [0.0, 0.0, 57.6]], "symbols": "Si Si Si C C C C Si Si Si Si C C C C Si Si Si Si C C C C Si Si Si Si C C C C Si Si Si Si C C C C Si Si Si Si C C C C Si Si Si Si C C C C Si Si Si Si C C C C Si Si Si Si C C C C Si Zn O Zn O Zn O Zn O Zn O Zn O Zn O Zn O Zn O Zn O Zn O Zn O Zn O Zn O Zn O Zn O Zn O Zn O Zn O Zn O Zn O Zn O Zn O Zn O Zn O Zn O Zn O Zn O Zn O Zn O Zn O Zn O", "substrate_atoms": 72, "positions_from_the_learned_potential_A": [[1.49, 4.41, 6.95], [-1.49, 4.41, 6.95], [0.0, 1.83, 6.95], [6.15, 0.0, 7.17], [-1.52, 2.67, 7.2], [-0.0, 5.31, 7.2], [1.52, 2.67, 7.2], [0.0, 0.0, 9.17], [4.59, 2.65, 9.06], [3.07, 0.03, 9.06], [1.56, 2.65, 9.06], [1.53, 4.44, 9.71], [3.07, 1.78, 9.73], [-1.53, 4.44, 9.71], [0.0, 1.78, 9.71], [1.54, 4.44, 11.61], [3.07, 1.77, 11.61], [-1.54, 4.44, 11.61], [-0.0, 1.77, 11.61], [4.61, 0.89, 12.24], [3.07, 3.55, 12.24], [1.54, 0.89, 12.24], [-0.0, 3.55, 12.24], [4.61, 0.89, 14.12], [3.07, 3.55, 14.12], [1.54, 0.89, 14.12], [-0.0, 3.55, 14.12], [0.0, 0.0, 14.75], [-1.54, 2.66, 14.75], [3.07, -0.0, 14.75], [1.54, 2.66, 14.75], [0.0, 0.0, 16.64], [-1.54, 2.66, 16.64], [3.07, -0.0, 16.64], [1.54, 2.66, 16.64], [4.61, 0.89, 17.27], [3.07, 3.55, 17.27], [1.54, 0.89, 17.27], [-0.0, 3.55, 17.27], [4.61, 0.89, 19.15], [3.07, 3.55, 19.15], [1.54, 0.89, 19.15], [-0.0, 3.55, 19.15], [1.54, 4.44, 19.78], [3.07, 1.77, 19.78], [-1.54, 4.44, 19.78], [-0.0, 1.77, 19.78], [1.54, 4.44, 21.66], [3.07, 1.77, 21.66], [-1.54, 4.44, 21.66], [-0.0, 1.77, 21.66], [0.0, 0.0, 22.29], [-1.54, 2.66, 22.29], [3.07, -0.0, 22.29], [1.54, 2.66, 22.29], [6.15, 0.0, 24.19], [4.6, 2.66, 24.18], [-0.0, 5.32, 24.18], [1.54, 2.66, 24.19], [1.53, 4.43, 24.82], [3.08, 1.77, 24.79], [-1.53, 4.44, 24.81], [-0.01, 1.79, 24.82], [1.52, 4.44, 26.72], [3.06, 1.76, 26.67], [-1.57, 4.44, 26.69], [-0.03, 1.76, 26.72], [4.58, 0.88, 27.31], [3.06, 3.54, 27.24], [1.52, 0.89, 27.24], [-0.04, 3.56, 27.38], [-0.06, 3.56, 29.22], [1.88, 4.84, 50.29], [-1.2, 3.07, 50.65], [3.59, 2.07, 49.76], [1.9, 3.05, 49.61], [1.28, 3.4, 47.74], [4.2, 1.72, 47.83], [-1.76, 3.38, 46.83], [2.68, 4.37, 46.78], [2.06, 4.72, 44.96], [-1.18, 3.05, 44.97], [3.6, 2.06, 43.96], [1.89, 3.05, 43.95], [1.3, 3.39, 42.12], [4.2, 1.72, 42.13], [-1.78, 3.39, 41.12], [2.66, 4.38, 41.11], [2.06, 4.72, 39.27], [-1.18, 3.05, 39.28], [3.6, 2.06, 38.27], [1.89, 3.05, 38.26], [1.3, 3.39, 36.43], [4.2, 1.72, 36.44], [-1.78, 3.39, 35.43], [2.66, 4.38, 35.42], [2.11, 4.79, 33.56], [-1.24, 3.07, 33.48], [-1.21, 4.83, 32.71], [0.31, 0.55, 32.52], [1.2, 2.42, 31.25], [3.02, 1.78, 30.39], [3.09, 3.47, 29.22], [1.28, 4.22, 29.93], [0.34, 2.18, 50.29], [3.41, 0.4, 50.65], [-1.02, 4.73, 49.76], [0.36, 0.39, 49.61], [-0.26, 0.74, 47.74], [-0.41, 4.38, 47.83], [2.85, 0.72, 46.83], [1.14, 1.71, 46.78], [0.53, 2.06, 44.96], [3.43, 0.38, 44.97], [-1.01, 4.72, 43.96], [0.36, 0.39, 43.95], [-0.24, 0.73, 42.12], [-0.41, 4.38, 42.13], [2.83, 0.73, 41.12], [1.12, 1.72, 41.11], [0.53, 2.06, 39.27], [3.43, 0.38, 39.28], [-1.01, 4.72, 38.27], [0.36, 0.39, 38.26], [-0.24, 0.73, 36.43], [-0.41, 4.38, 36.44], [2.83, 0.73, 35.43], [1.12, 1.72, 35.42], [0.42, 2.08, 33.72], [3.41, 0.36, 33.51], [3.62, 2.0, 32.48], [1.96, 2.99, 32.86], [4.47, 0.86, 29.3], [-1.35, 4.31, 29.94], [1.65, 0.81, 29.17], [-0.04, 2.01, 29.86]], "relaxed_positions_A": [[1.49, 4.41, 6.95], [-1.49, 4.41, 6.95], [0.0, 1.83, 6.95], [6.15, 0.0, 7.17], [-1.52, 2.67, 7.2], [-0.0, 5.31, 7.2], [1.52, 2.67, 7.2], [0.0, 0.0, 9.17], [4.59, 2.65, 9.06], [3.07, 0.03, 9.06], [1.56, 2.65, 9.06], [1.53, 4.44, 9.71], [3.07, 1.78, 9.73], [-1.53, 4.44, 9.71], [0.0, 1.78, 9.71], [1.54, 4.44, 11.61], [3.07, 1.77, 11.61], [-1.54, 4.44, 11.61], [0.0, 1.77, 11.61], [4.61, 0.89, 12.24], [3.07, 3.55, 12.24], [1.54, 0.89, 12.24], [0.0, 3.55, 12.24], [4.61, 0.89, 14.12], [3.07, 3.55, 14.12], [1.54, 0.89, 14.12], [0.0, 3.55, 14.12], [0.0, 0.0, 14.75], [-1.54, 2.66, 14.75], [3.07, 0.0, 14.75], [1.54, 2.66, 14.75], [0.0, 0.0, 16.64], [-1.54, 2.66, 16.64], [3.07, 0.0, 16.64], [1.54, 2.66, 16.64], [4.61, 0.89, 17.27], [3.07, 3.55, 17.27], [1.54, 0.89, 17.27], [0.0, 3.55, 17.27], [4.61, 0.89, 19.15], [3.07, 3.55, 19.15], [1.54, 0.89, 19.15], [0.0, 3.55, 19.15], [1.54, 4.44, 19.78], [3.07, 1.77, 19.78], [-1.54, 4.44, 19.78], [0.0, 1.77, 19.78], [1.54, 4.44, 21.66], [3.07, 1.77, 21.66], [-1.54, 4.44, 21.66], [0.0, 1.77, 21.66], [0.0, 0.0, 22.29], [-1.54, 2.66, 22.29], [3.07, 0.0, 22.29], [1.54, 2.66, 22.29], [6.14, 0.0, 24.2], [4.6, 2.66, 24.18], [-0.01, 5.33, 24.19], [1.53, 2.66, 24.19], [1.52, 4.43, 24.82], [3.07, 1.78, 24.79], [-1.54, 4.43, 24.81], [-0.01, 1.79, 24.82], [1.54, 4.45, 26.73], [3.07, 1.78, 26.69], [-1.57, 4.44, 26.7], [-0.03, 1.77, 26.73], [4.59, 0.89, 27.29], [3.07, 3.55, 27.29], [1.53, 0.9, 27.23], [-0.03, 3.57, 27.4], [-0.02, 3.57, 29.25], [2.01, 4.85, 50.15], [-1.07, 3.08, 50.52], [3.72, 2.09, 49.62], [2.03, 3.07, 49.47], [1.41, 3.42, 47.6], [4.33, 1.73, 47.7], [-1.63, 3.4, 46.69], [2.81, 4.39, 46.65], [2.19, 4.74, 44.83], [-1.05, 3.06, 44.84], [3.73, 2.07, 43.83], [2.02, 3.07, 43.82], [1.42, 3.41, 41.98], [4.33, 1.73, 41.99], [-1.65, 3.41, 40.98], [2.79, 4.4, 40.97], [2.19, 4.74, 39.14], [-1.05, 3.06, 39.15], [3.73, 2.07, 38.14], [2.02, 3.07, 38.13], [1.42, 3.41, 36.29], [4.33, 1.73, 36.3], [-1.65, 3.41, 35.29], [2.79, 4.4, 35.28], [2.22, 4.83, 33.39], [-1.16, 3.1, 33.34], [-1.0, 4.77, 32.33], [0.5, 0.57, 32.42], [1.2, 2.17, 31.29], [3.06, 1.75, 30.42], [3.09, 3.46, 29.27], [1.32, 4.23, 29.96], [0.47, 2.19, 50.15], [3.54, 0.42, 50.52], [-0.89, 4.75, 49.62], [0.49, 0.41, 49.47], [-0.13, 0.76, 47.6], [-0.28, 4.4, 47.7], [2.98, 0.74, 46.69], [1.27, 1.73, 46.65], [0.66, 2.08, 44.83], [3.56, 0.4, 44.84], [-0.88, 4.74, 43.83], [0.48, 0.4, 43.82], [-0.11, 0.74, 41.98], [-0.29, 4.39, 41.99], [2.96, 0.74, 40.98], [1.25, 1.73, 40.97], [0.66, 2.08, 39.14], [3.56, 0.4, 39.15], [-0.88, 4.74, 38.14], [0.48, 0.4, 38.13], [-0.11, 0.74, 36.29], [-0.29, 4.39, 36.3], [2.96, 0.74, 35.29], [1.25, 1.73, 35.28], [0.49, 2.15, 33.64], [3.5, 0.35, 33.37], [3.67, 2.03, 32.39], [2.01, 3.05, 32.73], [4.51, 0.85, 29.28], [-1.29, 4.31, 30.1], [1.66, 0.77, 29.15], [-0.04, 2.0, 29.86]], "largest_force_eV_per_A": 0.02}, "notes_on_the_results": {"warnings": ["The slab of SiC carries a field, by which its levels are put 1.10 eV higher at the interface than in its middle. The values are less sure for that.", "Alone, the slab of SiC has states deep in its gap, as a face that isn't fully reconstructed does. Its bare levels, the dipole and the work may therefore be far from a real surface's, and so may the line-up where the crystals hardly bond.", "The slab of ZnO carries a field, by which its levels are put 0.21 eV lower at the interface than in its middle. The values are less sure for that.", "In r²SCAN's narrower gaps the two crystals' bands overlap, so charge that passes between them may make the offsets too small.", "The joined cell has rearranged, moving an atom of Zn in ZnO by 2.0 Å, and another search could end elsewhere.", "Alone, the slab of SiC has rearranged, moving an atom of Si by 2.0 Å. Its bare levels are that slab's, and the work is measured against it."]}, "run_times": ["structure search with the learned potential PET-MAD and D3 (136 atoms): 395 s on 16 vCPUs (AMD EPYC).", "r²SCAN+rVV10 potentials and edges of a bulk crystal in our DFT code, 2 runs (4 to 12 atoms): 4 to 10 s each on 16 vCPUs (AMD EPYC).", "HSE06 band edges of a bulk crystal in our DFT code, 2 runs (4 to 12 atoms): 13 s each on 16 vCPUs (Intel Xeon).", "r²SCAN+rVV10 relaxation of a slab in our DFT code, 5 runs (64 to 136 atoms): 29 to 425 s each on 16 vCPUs (AMD EPYC, Intel Xeon).", "r²SCAN+rVV10 single point of a slab in our DFT code, 5 runs (64 to 136 atoms): 23 to 140 s each on 16 vCPUs (AMD EPYC, Intel Xeon)."]}